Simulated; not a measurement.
{"series": "Thermal ALD from MoO2Br2 and SiH3CH3", "what_changes": "the film or its face", "about": "These values are gathered from the members' own records, and the series may have further members that aren't given here. A pair of members is compared in the methods that have both. The methods disagree on it if two put it in opposite orders, each by more than any stated margin, and it's otherwise too close to tell if one is within that margin. Signs are counted likewise. A percentage is null where the mean size is within the margin. Agreement between methods doesn't show that they're right.", "quantities": [{"quantity": "the lowest temperature at which the film grows, limited or not, in K", "methods_and_checks": ["Our own mean-field simulations of thermal ALD on one face of the film, every 25 °C from 50 to 650 °C, with rate constants from plane-wave DFT: rev-vdW-DF2's structures and vibrations, and each functional's single points. Doses are 10 Pa of the precursor for 2 s and 100 Pa of each co-reactant for 10 s. optB88-vdW is close kin to rev-vdW-DF2, and RPBE has no dispersion, which can give a molecule a false barrier to landing. The model has only the film's own surface and buries free carbon only where a quantity says so, so it can miss the decomposition that ends a real window. It assumes that by-products never return, so that an uphill cycle can run, that a dose of Si or B limits itself, and that just one layer of a compound film can react in a cycle, and mixes freely. It also assumes that H and a co-reactant's own species don't crowd the precursor's, though in DFT's layers they do. Many windows rest on that, so a note gives rev-vdW-DF2's value with shared crowding where it differs. Each cycle has its own list of steps, whose choice can change a carbon-bearing precursor's growth hundreds of times, and decide whether there is any. A full layer can jam, since a step's products need their whole size in it, which can give a false lack of growth. Growth can be very sensitive to those sizes: making one residue 7% smaller cut one cycle's a hundredfold, and giving fragments that differ only in H their own sizes, in place of one, moved some onsets by over 200 K, in several functionals alike. Growth counts as the film's where it's near its composition, the precursor doesn't go on depositing with its residues, and no one foreign solid stays favoured, with over one atom a nm² of its foreign elements on the face, through all the doses (in unlimited growth, the precursor's) of the last cycle, or of most of the last ones where they swing. One usually is after some dose, so a real film may be impure. Growth doesn't count as self-limited where a longer dose of the precursor, or of a co-reactant with Al or Zn, was found to raise the deposit steeply, to several layers. All four functionals put every checked deposition from a halide, a carbonyl or RuO4 too far uphill, by about half of its enthalpy's mean size, so a lack of growth, or etching, may be false even where they agree. This model missed our pass mark against published processes (70% of each outcome right, and temperatures within 50 K, better than guessing their median and 75% in order). So did an earlier version, whose cases guided its changes. It ran at its own doses, on flat faces, and is fitted to no case, but wasn't built blind to any. Growth counted, self-limited or not, at any temperature that the paper tried, unless one foreign solid stayed favoured. The figures are rev-vdW-DF2's. Its new cases are too few for a pass. Of 6 processes that grew the metal, it grew it in 3, but all of those are just old cases with one more dose. In 6 that grew an oxide or a nitride, it grew no metal, but nothing else either. For 7 precursors, its temperatures of decomposition were a mean 219 K from the published ones (42% of the absolute temperature; +162 K with its sign), or 120 K (23%; +40 K) if their carbon can become graphite, against 85 K for guessing their median. Many of the published ones are only upper bounds, and one is disputed. On the old cases, which are no test of the changes, it grew the metal in 19 of the 24 that did (RPBE in 4, and rev-vdW-DF2 in 2 if every adsorbate crowds every other), and wrongly in 3 of the 11 that didn't. It was off by 78 K (16%; +58 K) in 18 lowest reported temperatures of growth, against 47 K for guessing, and by 267 K (50%; +255 K) in 8 of decomposition, or 126 K (24%; +37 K) with graphite, against 86 K. Temperatures outside 50 to 650 °C count as those ends, and without graphite 9 of the 15 precursors didn't decompose below 650 °C. Most of the processes that grew the metal burn the ligands of Ru, Rh or Ir, and none confirms the model's growth from a chloride, or of a silicide or an aluminide. The model also missed our pass mark on published processes for Co, Cu, Ni, Pt, W and four nitrides, with no silicide or aluminide among them. They were listed beforehand, but the model was then changed after runs on closely related cycles, and a few weren't calculated. In rev-vdW-DF2 it grew the metal in 13 of 15 that did (7 if every adsorbate crowds every other, and 4 in RPBE), though two of those were only a Cu precursor's own decomposition. The count stayed at 13 until more of nitrogen's steps were added, which made it 14, but that came after these results had been seen, so the gain is no test. It grew the metal in just 2 of 12 more that had been set aside as poorer tests. It grew a conducting nitride in 2 of 10 that did, and only from 450 °C. Of 28 that gave an oxide, another nitride or nothing, it wrongly grew the conductor in 11 (4 with that crowding), and nothing in 14. With O₂ or O₃ as the only co-reactant, all 12 processes of Co, Cu, Ni and W really gave oxides, but it gave the metal in 7. It was off by a mean 122 K (23% of the absolute temperature; +89 K with its sign) in 11 lowest reported temperatures of growth, most of all on the nitrides, against 79 K for guessing their median. In 11 temperatures of decomposition, many only bounds and none on Cu or Ni, it was off by 264 K (51%; +264 K), or 135 K (26%; +84 K) with graphite, against 66 K. Those figures count as 650 °C the 2 that didn't grow below that, and the 7 that didn't decompose (1 with graphite)."], "members": [{"member": "Mo₃Si(110)", "note": "None up to 923 K in rev-vdW-DF2, r²SCAN+rVV10, optB88-vdW and RPBE. SiO leaves as fast as its vapour pressure in the model allows at 550 to 650 °C in rev-vdW-DF2; 550 to 650 °C in optB88-vdW; 425 to 550 °C in RPBE. That rate is an upper bound, and the pressure can be several powers of ten off, so any etching, onset or end of growth there is unsure. Near or below the simulated amounts of O*, DFT's layers rebuild the face or react, so their saturation is unsure, and a real face may go on reacting."}, {"member": "Mo₅Si₃(110)", "note": "None up to 923 K in rev-vdW-DF2, r²SCAN+rVV10, optB88-vdW and RPBE. MoOBr2 or SiO leaves as fast as its vapour pressure in the model allows at 550 to 650 °C in rev-vdW-DF2; 375 °C in r²SCAN+rVV10; 550 to 650 °C in optB88-vdW; 425 to 550 °C in RPBE. That rate is an upper bound, and the pressure can be several powers of ten off, so any etching, onset or end of growth there is unsure. Near or below the simulated amounts of O*, DFT's layers rebuild the face or react, so their saturation is unsure, and a real face may go on reacting."}, {"member": "hexagonal MoSi₂(10-11)", "note": "None up to 923 K in r²SCAN+rVV10, optB88-vdW and RPBE. With shared crowding, none. The cycles already deposit from 848 K in rev-vdW-DF2 (solid SiO2) and 848 K in optB88-vdW (solid SiO2), and only the favouring of that solid keeps this from counting. How much of it would form wasn't calculated. MoOBr3 or SiO leaves as fast as its vapour pressure in the model allows at 550 to 650 °C in rev-vdW-DF2; 75 and 550 to 650 °C in optB88-vdW. That rate is an upper bound, and the pressure can be several powers of ten off, so any etching, onset or end of growth there is unsure. Near or below the simulated amounts of O*, DFT's layers rebuild the face or react, so their saturation is unsure, and a real face may go on reacting.", "rev-vdW-DF2": 923.0}, {"member": "tetragonal MoSi₂(110)", "note": "None up to 923 K in rev-vdW-DF2, r²SCAN+rVV10 and RPBE. The cycles already deposit from 748 K in rev-vdW-DF2 (solid SiO2), 873 K in optB88-vdW (solid SiO2) and 698 K in RPBE (solid SiO2), and only the favouring of that solid keeps this from counting. How much of it would form wasn't calculated. MoO2Br or SiO leaves as fast as its vapour pressure in the model allows at 550 to 600 °C in rev-vdW-DF2; 500 and 550 to 650 °C in optB88-vdW; 425 to 475 °C in RPBE. That rate is an upper bound, and the pressure can be several powers of ten off, so any etching, onset or end of growth there is unsure. At 625 °C in optB88-vdW the cycles don't settle, but swing, and their mean is given. Such swings need the model's uniform layer, and may not be real.", "optB88-vdW": 898.0}, {"member": "tetragonal MoSi₂(112)", "note": "None up to 923 K in r²SCAN+rVV10, optB88-vdW and RPBE. The cycles already deposit from 848 K in rev-vdW-DF2 (solid SiO2) and 873 K in optB88-vdW (solid SiO2), and only the favouring of that solid keeps this from counting. How much of it would form wasn't calculated. SiO leaves as fast as its vapour pressure in the model allows at 550 to 650 °C in rev-vdW-DF2; 550 to 650 °C in optB88-vdW; 425 to 475 °C in RPBE. That rate is an upper bound, and the pressure can be several powers of ten off, so any etching, onset or end of growth there is unsure. At 325 °C in rev-vdW-DF2 the cycles don't settle, but swing, and their mean is given. Such swings need the model's uniform layer, and may not be real. Near or below the simulated amounts of O*, DFT's layers rebuild the face or react, so their saturation is unsure, and a real face may go on reacting.", "rev-vdW-DF2": 923.0}]}, {"quantity": "the width of the film's window of self-limited growth up to 400 °C, in K (25 for each temperature in it)", "methods_and_checks": ["Our own mean-field simulations of thermal ALD on one face of the film, every 25 °C from 50 to 650 °C, with rate constants from plane-wave DFT: rev-vdW-DF2's structures and vibrations, and each functional's single points. Doses are 10 Pa of the precursor for 2 s and 100 Pa of each co-reactant for 10 s. optB88-vdW is close kin to rev-vdW-DF2, and RPBE has no dispersion, which can give a molecule a false barrier to landing. The model has only the film's own surface and buries free carbon only where a quantity says so, so it can miss the decomposition that ends a real window. It assumes that by-products never return, so that an uphill cycle can run, that a dose of Si or B limits itself, and that just one layer of a compound film can react in a cycle, and mixes freely. It also assumes that H and a co-reactant's own species don't crowd the precursor's, though in DFT's layers they do. Many windows rest on that, so a note gives rev-vdW-DF2's value with shared crowding where it differs. Each cycle has its own list of steps, whose choice can change a carbon-bearing precursor's growth hundreds of times, and decide whether there is any. A full layer can jam, since a step's products need their whole size in it, which can give a false lack of growth. Growth can be very sensitive to those sizes: making one residue 7% smaller cut one cycle's a hundredfold, and giving fragments that differ only in H their own sizes, in place of one, moved some onsets by over 200 K, in several functionals alike. Growth counts as the film's where it's near its composition, the precursor doesn't go on depositing with its residues, and no one foreign solid stays favoured, with over one atom a nm² of its foreign elements on the face, through all the doses (in unlimited growth, the precursor's) of the last cycle, or of most of the last ones where they swing. One usually is after some dose, so a real film may be impure. Growth doesn't count as self-limited where a longer dose of the precursor, or of a co-reactant with Al or Zn, was found to raise the deposit steeply, to several layers. All four functionals put every checked deposition from a halide, a carbonyl or RuO4 too far uphill, by about half of its enthalpy's mean size, so a lack of growth, or etching, may be false even where they agree. This model missed our pass mark against published processes (70% of each outcome right, and temperatures within 50 K, better than guessing their median and 75% in order). So did an earlier version, whose cases guided its changes. It ran at its own doses, on flat faces, and is fitted to no case, but wasn't built blind to any. Growth counted, self-limited or not, at any temperature that the paper tried, unless one foreign solid stayed favoured. The figures are rev-vdW-DF2's. Its new cases are too few for a pass. Of 6 processes that grew the metal, it grew it in 3, but all of those are just old cases with one more dose. In 6 that grew an oxide or a nitride, it grew no metal, but nothing else either. For 7 precursors, its temperatures of decomposition were a mean 219 K from the published ones (42% of the absolute temperature; +162 K with its sign), or 120 K (23%; +40 K) if their carbon can become graphite, against 85 K for guessing their median. Many of the published ones are only upper bounds, and one is disputed. On the old cases, which are no test of the changes, it grew the metal in 19 of the 24 that did (RPBE in 4, and rev-vdW-DF2 in 2 if every adsorbate crowds every other), and wrongly in 3 of the 11 that didn't. It was off by 78 K (16%; +58 K) in 18 lowest reported temperatures of growth, against 47 K for guessing, and by 267 K (50%; +255 K) in 8 of decomposition, or 126 K (24%; +37 K) with graphite, against 86 K. Temperatures outside 50 to 650 °C count as those ends, and without graphite 9 of the 15 precursors didn't decompose below 650 °C. Most of the processes that grew the metal burn the ligands of Ru, Rh or Ir, and none confirms the model's growth from a chloride, or of a silicide or an aluminide. The model also missed our pass mark on published processes for Co, Cu, Ni, Pt, W and four nitrides, with no silicide or aluminide among them. They were listed beforehand, but the model was then changed after runs on closely related cycles, and a few weren't calculated. In rev-vdW-DF2 it grew the metal in 13 of 15 that did (7 if every adsorbate crowds every other, and 4 in RPBE), though two of those were only a Cu precursor's own decomposition. The count stayed at 13 until more of nitrogen's steps were added, which made it 14, but that came after these results had been seen, so the gain is no test. It grew the metal in just 2 of 12 more that had been set aside as poorer tests. It grew a conducting nitride in 2 of 10 that did, and only from 450 °C. Of 28 that gave an oxide, another nitride or nothing, it wrongly grew the conductor in 11 (4 with that crowding), and nothing in 14. With O₂ or O₃ as the only co-reactant, all 12 processes of Co, Cu, Ni and W really gave oxides, but it gave the metal in 7. It was off by a mean 122 K (23% of the absolute temperature; +89 K with its sign) in 11 lowest reported temperatures of growth, most of all on the nitrides, against 79 K for guessing their median. In 11 temperatures of decomposition, many only bounds and none on Cu or Ni, it was off by 264 K (51%; +264 K), or 135 K (26%; +84 K) with graphite, against 66 K. Those figures count as 650 °C the 2 that didn't grow below that, and the 7 that didn't decompose (1 with graphite)."], "members": [{"member": "Mo₃Si(110)", "note": "SiO leaves as fast as its vapour pressure in the model allows at 550 to 650 °C in rev-vdW-DF2; 550 to 650 °C in optB88-vdW; 425 to 550 °C in RPBE. That rate is an upper bound, and the pressure can be several powers of ten off, so any etching, onset or end of growth there is unsure. Near or below the simulated amounts of O*, DFT's layers rebuild the face or react, so their saturation is unsure, and a real face may go on reacting.", "rev-vdW-DF2": 0.0, "r²SCAN+rVV10": 0.0, "optB88-vdW": 0.0, "RPBE": 0.0}, {"member": "Mo₅Si₃(110)", "note": "MoOBr2 or SiO leaves as fast as its vapour pressure in the model allows at 550 to 650 °C in rev-vdW-DF2; 375 °C in r²SCAN+rVV10; 550 to 650 °C in optB88-vdW; 425 to 550 °C in RPBE. That rate is an upper bound, and the pressure can be several powers of ten off, so any etching, onset or end of growth there is unsure. Near or below the simulated amounts of O*, DFT's layers rebuild the face or react, so their saturation is unsure, and a real face may go on reacting.", "rev-vdW-DF2": 0.0, "r²SCAN+rVV10": 0.0, "optB88-vdW": 0.0, "RPBE": 0.0}, {"member": "hexagonal MoSi₂(10-11)", "note": "MoOBr3 or SiO leaves as fast as its vapour pressure in the model allows at 550 to 650 °C in rev-vdW-DF2; 75 and 550 to 650 °C in optB88-vdW. That rate is an upper bound, and the pressure can be several powers of ten off, so any etching, onset or end of growth there is unsure. Near or below the simulated amounts of O*, DFT's layers rebuild the face or react, so their saturation is unsure, and a real face may go on reacting.", "rev-vdW-DF2": 0.0, "r²SCAN+rVV10": 0.0, "optB88-vdW": 0.0, "RPBE": 0.0}, {"member": "tetragonal MoSi₂(110)", "note": "MoO2Br or SiO leaves as fast as its vapour pressure in the model allows at 550 to 600 °C in rev-vdW-DF2; 500 and 550 to 650 °C in optB88-vdW; 425 to 475 °C in RPBE. That rate is an upper bound, and the pressure can be several powers of ten off, so any etching, onset or end of growth there is unsure. At 625 °C in optB88-vdW the cycles don't settle, but swing, and their mean is given. Such swings need the model's uniform layer, and may not be real.", "rev-vdW-DF2": 0.0, "r²SCAN+rVV10": 0.0, "optB88-vdW": 0.0, "RPBE": 0.0}, {"member": "tetragonal MoSi₂(112)", "note": "SiO leaves as fast as its vapour pressure in the model allows at 550 to 650 °C in rev-vdW-DF2; 550 to 650 °C in optB88-vdW; 425 to 475 °C in RPBE. That rate is an upper bound, and the pressure can be several powers of ten off, so any etching, onset or end of growth there is unsure. At 325 °C in rev-vdW-DF2 the cycles don't settle, but swing, and their mean is given. Such swings need the model's uniform layer, and may not be real. Near or below the simulated amounts of O*, DFT's layers rebuild the face or react, so their saturation is unsure, and a real face may go on reacting.", "rev-vdW-DF2": 0.0, "r²SCAN+rVV10": 0.0, "optB88-vdW": 0.0, "RPBE": 0.0}], "agreement": {"margin": 25.0, "all methods but RPBE": {"on_each_member's_sign": {"agree": 0, "disagree": 0, "too_close_to_tell": 5}, "on_each_pair's_order": {"agree": 0, "disagree": 0, "too_close_to_tell": 10}}, "all methods": {"on_each_member's_sign": {"agree": 0, "disagree": 0, "too_close_to_tell": 5}, "on_each_pair's_order": {"agree": 0, "disagree": 0, "too_close_to_tell": 10}}, "r²SCAN+rVV10 against rev-vdW-DF2": {"on_each_member's_sign": {"agree": 0, "disagree": 0, "too_close_to_tell": 5}, "on_each_pair's_order": {"agree": 0, "disagree": 0, "too_close_to_tell": 10}, "mean_difference": 0.0, "mean_absolute_difference_as_percent_of_the_mean_size": null, "mean_absolute_difference_in_changes_between_members_as_percent_of_their_mean_size": null}, "optB88-vdW against rev-vdW-DF2": {"on_each_member's_sign": {"agree": 0, "disagree": 0, "too_close_to_tell": 5}, "on_each_pair's_order": {"agree": 0, "disagree": 0, "too_close_to_tell": 10}, "mean_difference": 0.0, "mean_absolute_difference_as_percent_of_the_mean_size": null, "mean_absolute_difference_in_changes_between_members_as_percent_of_their_mean_size": null}, "RPBE against rev-vdW-DF2": {"on_each_member's_sign": {"agree": 0, "disagree": 0, "too_close_to_tell": 5}, "on_each_pair's_order": {"agree": 0, "disagree": 0, "too_close_to_tell": 10}, "mean_difference": 0.0, "mean_absolute_difference_as_percent_of_the_mean_size": null, "mean_absolute_difference_in_changes_between_members_as_percent_of_their_mean_size": null}}}]}